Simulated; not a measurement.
{"material": "amorphous Ge₃₂As₂₈Se₂₄.₈Te₁₅.₂", "family": "chalcogenide glasses", "design": {"Ge": 32, "As": 28, "Sb": 0, "Si": 0, "Ga": 0, "chalcogens": {"Se": 62, "Te": 38}}, "nominal_atomic_percent": {"Ge": 32, "As": 28, "Se": 24.8, "Te": 15.2}, "method": "One small cell of this glass, which a learned potential quenched from the melt. r²SCAN-D3 in the DFT code relaxed the atoms without spin, in a cell whose volume the potential had set, and HSE06 was run on the result. A gap lies between a cell's highest filled and lowest empty levels at Γ. The gap without tail states leaves about four orbitals per hundred atoms out of each band. The formation energy is from the elements' crystals, with no correction. The quench is many orders of magnitude faster than any real melt's, and the glass has no hydrogen or pores, so a deposited film may be denser or lighter. This composition may crystallise or unmix when it is really melted. In tests r²SCAN-D3 lowered the potential's resting cells by 20 to 75 meV/atom, so the potential's structures are approximate.", "check_against_measurements": "None of these values has been checked against measurements.", "atoms_in_the_cell": {"As": 22, "Ge": 25, "Se": 20, "Te": 12}, "shows_crystalline_order": false, "formation_energy_ev_per_atom": -0.011, "r2scan_gap_ev": 0.603, "r2scan_gap_without_tail_states_ev": 1.167, "hse06_gap_ev": 0.874, "hse06_gap_without_tail_states_ev": 1.535, "relaxation": {"converged": true, "steps": 8, "energy_change_ev": -2.8, "largest_force_left_ev_per_angstrom": 0.054}, "structure_from_the_learned_potential": {"cubic_cell_side_angstrom": 13.191, "positions_angstrom": {"As": [[12.968, 11.229, 10.69], [12.762, 8.914, 5.008], [9.477, 11.55, 9.345], [10.827, 8.938, 8.05], [9.389, 9.711, 4.68], [3.874, 2.513, 7.423], [9.594, 8.132, 12.119], [9.435, 7.237, 5.22], [6.703, 3.6, 9.493], [5.135, 4.51, 4.042], [7.816, 7.943, 10.417], [12.165, 4.56, 5.447], [6.022, 7.826, 12.132], [0.347, 7.35, 10.643], [4.052, 9.928, 1.312], [11.653, 7.091, 6.337], [10.11, 1.424, 6.83], [11.236, 10.492, 6.175], [10.867, 2.562, 2.903], [9.834, 3.825, 6.079], [8.8, 3.504, 3.787], [3.369, 0.808, 0.804]], "Ge": [[1.793, 12.529, 8.211], [2.753, 9.733, 12.443], [8.74, 0.477, 10.451], [3.914, 7.834, 2.769], [12.274, 11.913, 2.244], [10.589, 2.248, 0.477], [10.757, 0.251, 3.758], [1.253, 2.13, 1.008], [7.418, 10.28, 9.722], [6.684, 0.439, 2.974], [4.104, 10.463, 9.175], [2.635, 4.613, 4.071], [2.435, 4.352, 6.539], [11.555, 4.589, 12.964], [5.394, 5.968, 2.079], [13.0, 9.269, 9.171], [3.667, 0.001, 9.805], [3.245, 12.076, 2.368], [6.354, 10.097, 0.111], [11.289, 6.484, 11.237], [9.03, 4.03, 10.228], [6.375, 3.721, 11.992], [9.462, 5.796, 3.091], [8.645, 0.708, 12.966], [5.237, 6.373, 5.708]], "Se": [[12.533, 0.727, 0.301], [1.166, 11.899, 3.557], [4.937, 8.567, 4.803], [3.558, 6.252, 7.426], [5.012, 12.119, 3.977], [1.82, 6.731, 3.268], [2.939, 2.375, 9.617], [3.977, 8.403, 10.743], [8.459, 4.862, 12.433], [10.371, 5.66, 9.178], [6.144, 11.528, 11.338], [12.766, 12.984, 9.064], [1.182, 2.84, 3.284], [6.484, 1.71, 0.032], [10.494, 2.15, 10.237], [6.043, 10.112, 7.796], [12.098, 0.771, 5.703], [0.215, 4.118, 7.444], [6.862, 1.23, 9.124], [11.538, 5.792, 1.894]], "Te": [[7.561, 6.364, 6.924], [2.395, 12.454, 12.073], [8.473, 0.026, 5.156], [4.357, 4.927, 13.101], [10.452, 10.686, 11.633], [0.954, 4.148, 12.587], [11.207, 9.203, 2.828], [0.484, 8.585, 12.945], [2.451, 0.741, 6.12], [7.669, 7.223, 1.825], [8.229, 11.833, 1.478], [1.831, 9.903, 7.528]]}}, "structure_relaxed_by_dft": {"cubic_cell_side_angstrom": 13.191, "positions_angstrom": {"As": [[13.034, 11.365, 11.015], [12.535, 8.49, 4.949], [9.722, 11.125, 9.198], [10.857, 8.99, 8.333], [9.13, 9.678, 5.037], [3.811, 2.49, 7.116], [9.533, 8.146, 12.227], [9.253, 7.133, 5.253], [6.777, 3.711, 9.613], [4.97, 4.609, 3.901], [7.881, 7.722, 10.454], [12.069, 4.403, 5.454], [6.011, 7.656, 12.049], [0.333, 7.365, 10.777], [3.887, 9.986, 0.912], [11.447, 6.713, 6.3], [10.061, 1.188, 6.848], [11.266, 10.219, 6.249], [11.017, 2.687, 2.973], [9.799, 3.633, 6.286], [8.882, 3.314, 3.982], [3.425, 1.027, 0.723]], "Ge": [[1.888, 12.564, 8.395], [2.578, 9.791, 11.95], [8.861, 0.361, 10.416], [3.771, 7.988, 2.492], [12.256, 11.942, 1.883], [10.609, 2.428, 0.535], [11.022, 0.299, 3.609], [1.304, 2.282, 1.051], [7.548, 10.051, 9.715], [6.611, 0.623, 3.015], [4.358, 10.412, 9.629], [2.494, 4.746, 3.933], [2.346, 4.373, 6.399], [11.574, 4.746, 13.16], [5.211, 6.033, 1.95], [13.054, 9.426, 9.427], [3.96, 0.268, 9.672], [3.228, 12.142, 2.2], [6.412, 9.823, 0.192], [11.264, 6.563, 11.331], [9.116, 3.994, 10.367], [6.484, 3.783, 12.104], [9.294, 5.661, 3.192], [8.735, 0.84, 12.925], [5.074, 6.545, 5.462]], "Se": [[12.613, 0.92, 0.346], [1.132, 11.852, 3.332], [4.787, 8.723, 4.522], [3.517, 6.289, 7.269], [4.983, 12.067, 3.795], [1.696, 6.744, 2.842], [3.05, 2.571, 9.384], [4.174, 8.01, 10.556], [8.622, 4.84, 12.614], [10.483, 5.603, 9.299], [6.275, 11.304, 11.384], [12.801, 12.949, 9.242], [1.292, 2.76, 3.395], [6.507, 1.721, 0.056], [10.575, 2.153, 10.28], [6.117, 10.194, 7.86], [12.133, 0.701, 5.776], [0.222, 4.2, 7.466], [6.984, 1.403, 9.189], [11.438, 6.002, 2.119]], "Te": [[7.304, 6.374, 6.838], [2.614, 12.81, 11.915], [8.702, 13.023, 4.877], [4.247, 4.778, 13.042], [10.429, 10.683, 11.685], [0.986, 4.391, 12.779], [10.815, 9.371, 3.058], [0.406, 8.583, 13.075], [2.367, 0.528, 6.114], [7.558, 7.122, 1.887], [8.324, 12.194, 1.554], [1.79, 9.934, 7.706]]}}, "run_times": ["a learned potential's quench at 0.5 K/ps in LAMMPS, 4 melts to a run, 4 runs (399 to 400 atoms): 7,209 to 7,844 s each on 4 vCPUs (AMD EPYC).", "a learned potential's quench of 6 small cells in LAMMPS (79 atoms): 376 s on 4 vCPUs (AMD EPYC).", "r²SCAN-D3 relaxation, 6 runs (78 to 80 atoms): 139 to 637 s each on 16 vCPUs (AMD EPYC, Intel Xeon).", "r²SCAN-D3 single point, 6 runs (78 to 80 atoms): 9 to 33 s each on 16 vCPUs (AMD EPYC, Intel Xeon).", "HSE06 single point, 6 runs (78 to 80 atoms): 30 to 69 s each on 16 vCPUs (AMD EPYC, Intel Xeon)."]}